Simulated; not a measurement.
{"formula": "Y3Ag2In9", "space_group": "Immm", "property": "plasma frequency and Fermi velocity", "method": {"name": "r²SCAN", "program": "The DFT code and BoltzTraP2 26.3.1", "known_error": "In our tests on 28 metals, its plasma frequencies missed the measured ones by 13% in the median and were mostly too high, most of all in the magnets Fe and FeSn, at 1.7 and 2.6 times the measured."}, "notes": ["BoltzTraP2 interpolated the bands from 1840 irreducible k-points. The sums over the Fermi surface are at 300 K, without spin–orbit coupling. The plasma frequency is Drude's, unscreened. All electrons are taken to have one mean free path λ, which isn't calculated. Correlations that make electrons heavier are left out."], "values": {"plasma_frequency_eV": 3.72, "rms_fermi_velocity_1e5_m_per_s": 5.63, "resistivity_times_mean_free_path_1e-16_ohm_m2": 21.8, "lowest_plasma_frequency_eV": 2.94, "highest_plasma_frequency_eV": 4.14, "resistivity_times_mean_free_path_along_best_axis_1e-16_ohm_m2": 17.4, "resistivity_times_mean_free_path_along_worst_axis_1e-16_ohm_m2": 33.3}, "structure": {"cell": {"a": 4.526, "b": 11.341, "c": 13.158}, "sites": [["Y", "2a", 0, 0, 0], ["Y", "4i", 0, 0, 0.3131], ["Ag", "4h", 0, 0.1918, 0.5], ["In", "2d", 0.5, 0, 0.5], ["In", "8l", 0, 0.2859, 0.1382], ["In", "8l", 0, 0.3755, 0.3493]], "relaxed_in": "r²SCAN", "starting_structure": "a guess, made by putting other elements into a known structure and scaling its cell"}, "ground_state": {"method": "r²SCAN", "program": "dft", "energy_above_hull_meV_per_atom": 83, "magnetic_order": "none"}, "notes_on_the_results": {"notes": ["The plasma frequency is 4.14 eV along b, 3.96 along a and 2.94 along c, with a root mean square of 3.72. On their own k-mesh, these sums have 0.40 states per eV and atom at the Fermi level.", "The resistivity times λ is 17.4 × 10⁻¹⁶ Ω m² along b, 19.9 along a and 33.3 along c, with a harmonic mean of 21.8."]}, "run_times": {"this_property": ["r²SCAN single point with band energies, 10 runs (14 atoms, 135 k-points): from 19 s (bands at 265 k-points) to 56 s (bands at 920 k-points) on 16 vCPUs, summing to 6.8 min.", "BoltzTraP2, band interpolation and Boltzmann transport, 5 runs (14 atoms, 7 bands): from 3 s (44 irreducible k-points) to 21 s (1,840 irreducible k-points) on 4 vCPUs (AMD EPYC), summing to 38 s.", "Together these used 1.9 vCPU-hours."]}}